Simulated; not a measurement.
{"material": "P4₁2₁2 TeO₂(110) on P-3m1 HfSe₂(0001)", "family": "junctions of semiconductors and insulators", "design": {"substrate": "HfSe2", "film": "TeO2", "fit": 1}, "method": "One abrupt interface between two stoichiometric slabs in vacuum, at 0 K, with the film strained to the substrate. Indices are on the axes of each space group's standard setting. Each crystal was relaxed beforehand in r²SCAN+rVV10 in VASP. The learned potential PET-MAD ranked its faces and endings, and with D3 chose the arrangement, and but for magnetic metals and some other magnets set the film's thinning and inner displacements and each slab's far face, which DFT holds as they are. r²SCAN+rVV10 in our DFT code (PAW, 480 eV, dipole correction) relaxed up to 6 Å on each side of the interface, and the same atoms of each slab alone, for up to three pairs of endings. The values are those of the pair with the highest work of separation less the cost of its two cuts, which is the potential's less what the bare slabs gain in DFT. Band edges are those of the unstrained bulk crystals in HSE06, plus any spin–orbit shift from r²SCAN in VASP, lined up by the atoms' potentials in each slab's middle, and followed to the interface along any field there.", "check_against_measurements": {"summary": "The valence offsets were compared with published measurements on 103 pairs, whatever face was measured, and the conduction offsets on 40, many of them derived from measured gaps. They were 0.91 and 0.93 eV off (root mean square). Half of the valence offsets were within 0.38 eV, but 19 missed by over 1 eV, and the worst by 3.9 eV. Sorted afterwards, those with a face that is said to be made neutral by a partly filled plane, or with a warning of a field, did no better than predicting no change, and those with a gap of over 6 eV were about 1.2 eV off. The work and the dipole are unchecked. About a fifth of the library was added after this comparison: most of its magnets, ordered alloys and semimetals, every crystal of over 24 atoms, and those with Pr, Nd or a noble gas.", "properties": {"valence offset": {"bar": "missed, with a mean error in a change of 0.92 eV, against a bar of 0.35 and 1.76 for predicting no change", "least_change_taken_as_resolved": "0.95 eV"}, "conduction offset": {"bar": "missed, with a mean error in a change of 0.70 eV, against a bar of 0.35 and 1.42 for predicting no change", "least_change_taken_as_resolved": "0.95 eV"}}}, "warnings": ["Nothing tests how far the two crystals would react in time, or whether this interface could be grown. Other faces, endings or oxygen contents can give very different values."], "caution": "Some of these results are doubtful; see the notes after them.", "substrate": {"formula": "HfSe2", "space_group": "P-3m1", "lattice_lengths_A": [3.755, 3.755, 6.19], "face": "(0001)", "cells_in_the_ending": 1, "outer_planes_before_relaxing": "Se, Hf at 1.6 Å", "on_the_relaxed_bare_face": "each element's outermost atom lies at a depth of 0.0 Å for Se and 1.5 Å for Hf", "hse06_gap_eV": 1.0, "r2scan_rvv10_gap_without_spin_orbit_coupling_eV": 0.78, "spin_orbit_coupling_included": true, "bare_ionisation_energy_eV": 5.86, "bare_electron_affinity_eV": 4.86}, "film": {"formula": "TeO2", "space_group": "P4_12_12", "lattice_lengths_A": [4.776, 4.776, 7.6], "face": "(110)", "cells_in_the_ending": 1, "outer_planes_before_relaxing": "Te₂, O₂ at 0.4 Å, O₂ at 1.3 Å, O₂ at 2.0 Å (the cut goes through a plane of Te₄, and leaves it partly filled, with Te₂)", "on_the_relaxed_bare_face": "each element's outermost atom lies at a depth of 0.0 Å for O and 0.5 Å for Te", "note": "The lattice lengths are the unstrained crystal's, and the bare levels the strained film's.", "hse06_gap_eV": 4.13, "r2scan_rvv10_gap_without_spin_orbit_coupling_eV": 3.46, "spin_orbit_coupling_included": true, "bare_ionisation_energy_eV": 6.23, "bare_electron_affinity_eV": 2.1}, "fit": "1 cell of TeO₂(110) on 4 of HfSe₂(0001), with [1-10] along [1-100], in 48.8 Å² and 120 atoms; the film is strained by −1.2% and −3.7% in the plane and −0.4% along its normal", "values": {"valence_offset_eV": -0.34, "conduction_offset_eV": 2.79, "work_of_separation_J_per_m2": 0.21, "shortest_distance_across_A": 3.28, "interface_dipole_eV": 0.03, "alignment": "straddling (type I), with the lower conduction edge in HfSe₂ and the higher valence edge in HfSe₂"}, "standard_errors": {}, "definitions": {"valence_offset_eV": "The film's valence edge less the substrate's.", "conduction_offset_eV": "The film's conduction edge less the substrate's.", "work_of_separation_J_per_m2": "The energy to part the interface into two relaxed slabs, with the film still strained.", "shortest_distance_across_A": "The shortest distance between an atom of the substrate and one of the film.", "interface_dipole_eV": "How far joining raises the film's levels against the substrate's, from where a common vacuum level puts them."}, "search": ["the learned potential PET-MAD, with D3's dispersion, relaxed 32 placings of 2 pairs of endings, and has a work of separation of 0.29 J/m² for this one", "HfSe₂ ends, before relaxing and in one cell of its face, in Se, Hf at 1.6 Å", "TeO₂ ends, before relaxing and in one cell of its face, in Te₂, O₂ at 0.4 Å, O₂ at 1.3 Å, O₂ at 2.0 Å (the cut goes through a plane of Te₄, and leaves it partly filled, with Te₂)", "TeO₂ is chiral, and the search may have laid it in either hand"], "other_endings": ["in the same DFT with TeO₂ ending in O, Te₂ at 0.5 Å, O at 0.8 Å, O₂ at 1.7 Å (the cut goes through a plane of TeO₂, and leaves it partly filled, with O), which ranks 0.08 J/m² behind: valence offset −0.47 eV, conduction offset +2.66 eV, dipole +0.33 eV and work of separation 0.21 J/m², with a bare ionisation energy of 6.66 eV for TeO₂ and O–Se nearest across (its joined cell's furthest atom, of O, moved 1.04 Å; less sure, for a field in a slab)"], "bonding": "shortest distance across 3.28 Å (O–Se, the film's atom first); contacts within 1.17 times their covalent radii and 0.7 Å of both atoms' shortest: none", "structure": {"cell_A": [[0.0, 6.503, 0.0], [-7.51, 0.0, 0.0], [0.0, 0.0, 60.48]], "symbols": "Se Hf Se Se Hf Se Se Hf Se Se Hf Se Se Hf Se Se Hf Se Se Hf Se Se Hf Se Se Hf Se Se Hf Se Se Hf Se Se Hf Se Se Hf Se Se Hf Se Se Hf Se Se Hf Se Te Te O O O O O O O O Te Te Te Te O O O O O O O O Te Te Te Te O O O O O O O O Te Te Te Te O O O O O O O O Te Te Te Te O O O O O O O O Te Te Te Te O O O O O O O O Te Te", "substrate_atoms": 48, "positions_from_the_learned_potential_A": [[-1.88, 1.08, 7.57], [-3.76, 6.5, 9.12], [-3.76, 2.17, 10.68], [-1.88, 1.08, 13.78], [-3.75, -0.0, 15.34], [-3.75, 2.17, 16.89], [-1.88, 1.08, 19.97], [-3.75, -0.0, 21.53], [-3.75, 2.17, 23.08], [-1.87, 1.06, 26.19], [-3.74, 6.46, 27.73], [-3.74, 2.14, 29.28], [-3.76, 4.33, 7.57], [-5.64, 3.25, 9.12], [-5.63, 5.42, 10.68], [-3.75, 4.34, 13.78], [-5.63, 3.25, 15.34], [-5.63, 5.42, 16.89], [-3.75, 4.34, 19.97], [-5.63, 3.25, 21.53], [-5.63, 5.42, 23.08], [-3.75, 4.3, 26.19], [-5.64, 3.23, 27.74], [-5.63, 5.4, 29.29], [-5.63, 1.08, 7.57], [-0.0, 6.5, 9.12], [-0.0, 2.17, 10.68], [-5.63, 1.08, 13.78], [0.0, 0.0, 15.34], [-0.0, 2.17, 16.89], [-5.63, 1.08, 19.97], [0.0, 0.0, 21.53], [-0.0, 2.17, 23.08], [-5.62, 1.07, 26.19], [-7.5, 6.49, 27.73], [-7.5, 2.15, 29.31], [-0.0, 4.33, 7.57], [-1.88, 3.25, 9.12], [-1.88, 5.42, 10.68], [-0.0, 4.34, 13.78], [-1.88, 3.25, 15.34], [-1.88, 5.42, 16.89], [-0.0, 4.34, 19.97], [-1.88, 3.25, 21.53], [-1.88, 5.42, 23.08], [-7.5, 4.32, 26.18], [-1.85, 3.23, 27.73], [-1.86, 5.4, 29.29], [-6.37, 0.86, 52.3], [-0.47, 4.33, 52.33], [-0.5, 6.45, 52.05], [-7.23, 2.41, 52.91], [-6.46, 4.44, 51.23], [-1.79, 3.82, 51.13], [-3.11, 0.54, 50.39], [-6.02, 1.38, 50.5], [-4.99, 5.54, 49.34], [-4.05, 3.03, 49.75], [-4.44, 1.04, 49.23], [-6.41, 4.32, 49.09], [-2.7, 4.24, 49.18], [-0.94, 1.05, 49.01], [-1.39, 2.99, 48.54], [-0.39, 5.49, 48.96], [-7.03, 1.3, 47.75], [-2.33, 0.56, 47.77], [-3.36, 3.89, 47.17], [-6.18, 4.71, 47.03], [-5.18, 2.29, 46.17], [-4.21, 6.3, 46.17], [-4.7, 4.3, 45.88], [-6.57, 1.08, 45.73], [-2.82, 1.0, 45.73], [-0.94, 4.29, 45.61], [-1.38, 6.3, 45.36], [-0.5, 2.28, 45.36], [-7.03, 4.63, 44.4], [-2.36, 3.95, 44.4], [-3.28, 0.59, 43.7], [-6.12, 1.52, 43.7], [-5.18, 5.54, 42.81], [-4.21, 3.05, 42.81], [-4.7, 1.04, 42.52], [-6.57, 4.33, 42.36], [-2.82, 4.25, 42.36], [-0.94, 1.04, 42.24], [-1.38, 3.05, 42.0], [-0.5, 5.53, 41.99], [-7.03, 1.38, 41.04], [-2.36, 0.7, 41.04], [-3.28, 3.84, 40.34], [-6.12, 4.77, 40.34], [-5.18, 2.29, 39.44], [-4.21, 6.3, 39.44], [-4.7, 4.3, 39.15], [-6.57, 1.08, 39.0], [-2.82, 1.0, 39.0], [-0.94, 4.29, 38.88], [-1.38, 6.3, 38.63], [-0.5, 2.28, 38.63], [-7.11, 4.67, 37.6], [-2.42, 3.91, 37.73], [-3.3, 0.72, 36.99], [-6.07, 1.56, 36.99], [-5.18, 5.6, 36.17], [-4.14, 3.1, 35.82], [-4.71, 1.04, 35.74], [-6.47, 4.33, 35.55], [-2.66, 4.27, 35.65], [-0.72, 1.02, 35.5], [-1.25, 3.03, 35.42], [-0.34, 5.52, 35.01], [-6.86, 1.5, 34.38], [-2.27, 0.7, 34.23], [-2.74, 4.18, 33.55], [-5.63, 4.7, 33.61], [-4.29, 2.15, 32.83], [-3.68, 6.2, 31.98], [-4.26, 4.23, 32.44], [-2.71, 1.21, 32.43]], "relaxed_positions_A": [[-1.88, 1.08, 7.57], [-3.76, 6.5, 9.12], [-3.76, 2.17, 10.68], [-1.88, 1.08, 13.78], [-3.75, 0.0, 15.34], [-3.75, 2.17, 16.89], [-1.88, 1.08, 19.97], [-3.75, 0.0, 21.53], [-3.75, 2.17, 23.08], [-1.87, 1.07, 26.16], [-3.75, 6.48, 27.71], [-3.75, 2.16, 29.26], [-3.76, 4.33, 7.57], [-5.64, 3.25, 9.12], [-5.63, 5.42, 10.68], [-3.75, 4.34, 13.78], [-5.63, 3.25, 15.34], [-5.63, 5.42, 16.89], [-3.75, 4.34, 19.97], [-5.63, 3.25, 21.53], [-5.63, 5.42, 23.08], [-3.75, 4.32, 26.16], [-5.63, 3.24, 27.71], [-5.63, 5.41, 29.26], [-5.63, 1.08, 7.57], [-0.0, 6.5, 9.12], [-0.0, 2.17, 10.68], [-5.63, 1.08, 13.78], [0.0, 0.0, 15.34], [0.0, 2.17, 16.89], [-5.63, 1.08, 19.97], [0.0, 0.0, 21.53], [0.0, 2.17, 23.08], [-5.62, 1.07, 26.16], [-7.5, 6.49, 27.71], [-7.5, 2.16, 29.28], [-0.0, 4.33, 7.57], [-1.88, 3.25, 9.12], [-1.88, 5.42, 10.68], [0.0, 4.34, 13.78], [-1.88, 3.25, 15.34], [-1.88, 5.42, 16.89], [0.0, 4.34, 19.97], [-1.88, 3.25, 21.53], [-1.88, 5.42, 23.08], [-7.5, 4.32, 26.15], [-1.86, 3.24, 27.71], [-1.86, 5.4, 29.27], [-6.39, 0.87, 52.34], [-0.49, 4.34, 52.37], [-0.52, 6.45, 52.09], [-7.25, 2.41, 52.95], [-6.48, 4.44, 51.27], [-1.81, 3.83, 51.17], [-3.13, 0.55, 50.43], [-6.04, 1.38, 50.54], [-5.01, 5.54, 49.38], [-4.07, 3.04, 49.79], [-4.46, 1.04, 49.27], [-6.43, 4.33, 49.13], [-2.72, 4.24, 49.22], [-0.96, 1.05, 49.05], [-1.41, 3.0, 48.58], [-0.41, 5.49, 49.0], [-7.05, 1.31, 47.79], [-2.35, 0.57, 47.81], [-3.38, 3.9, 47.21], [-6.2, 4.71, 47.07], [-5.2, 2.3, 46.21], [-4.23, 6.3, 46.21], [-4.72, 4.3, 45.92], [-6.59, 1.09, 45.77], [-2.84, 1.0, 45.77], [-0.96, 4.29, 45.65], [-1.4, 6.31, 45.4], [-0.52, 2.29, 45.4], [-7.05, 4.63, 44.44], [-2.38, 3.96, 44.44], [-3.3, 0.59, 43.74], [-6.14, 1.52, 43.74], [-5.2, 5.55, 42.85], [-4.23, 3.05, 42.85], [-4.72, 1.05, 42.56], [-6.59, 4.34, 42.4], [-2.84, 4.25, 42.4], [-0.96, 1.04, 42.28], [-1.4, 3.06, 42.04], [-0.52, 5.54, 42.03], [-7.05, 1.38, 41.08], [-2.38, 0.7, 41.08], [-3.3, 3.84, 40.38], [-6.14, 4.77, 40.38], [-5.2, 2.3, 39.48], [-4.23, 6.3, 39.48], [-4.72, 4.3, 39.19], [-6.59, 1.09, 39.04], [-2.84, 1.0, 39.04], [-0.96, 4.29, 38.92], [-1.4, 6.31, 38.67], [-0.52, 2.29, 38.67], [-7.13, 4.66, 37.63], [-2.44, 3.93, 37.77], [-3.3, 0.72, 37.02], [-6.09, 1.55, 37.0], [-5.19, 5.59, 36.21], [-4.15, 3.09, 35.84], [-4.71, 1.03, 35.78], [-6.49, 4.34, 35.61], [-2.67, 4.25, 35.71], [-0.71, 1.03, 35.54], [-1.26, 3.03, 35.49], [-0.34, 5.52, 35.05], [-6.93, 1.5, 34.35], [-2.3, 0.72, 34.3], [-2.72, 4.12, 33.57], [-5.6, 4.69, 33.64], [-4.29, 2.14, 32.78], [-3.55, 6.2, 31.97], [-4.24, 4.23, 32.49], [-2.67, 1.22, 32.51]], "largest_force_eV_per_A": 0.022}, "notes_on_the_results": {"warnings": ["The slab of TeO₂ carries a field, by which its levels are put 0.17 eV lower at the interface than in its middle. The values are less sure for that.", "TeO₂'s bare levels, and so the dipole, are those of its partly filled plane, and may be far from a real surface's. So may the line-up, where the crystals hardly bond."]}, "run_times": ["structure search with the learned potential PET-MAD and D3 (120 atoms): 512 s on 16 vCPUs (AMD EPYC).", "r²SCAN+rVV10 potentials and edges of a bulk crystal in our DFT code, 2 runs (3 to 12 atoms): 3 to 5 s each on 16 vCPUs (AMD EPYC).", "HSE06 band edges of a bulk crystal in our DFT code, 2 runs (3 to 12 atoms): 6 to 10 s each on 16 vCPUs (AMD EPYC).", "r²SCAN+rVV10 relaxation of a slab in our DFT code, 5 runs (48 to 120 atoms): 52 to 704 s each on 16 vCPUs (Intel Xeon).", "r²SCAN+rVV10 single point of a slab in our DFT code, 5 runs (48 to 120 atoms): 54 to 494 s each on 16 vCPUs (Intel Xeon)."]}